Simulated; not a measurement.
{"reaction": "MoF6 + SiF2 → Mo(SiF3)F5", "what": "Insertion in the gas: SiF2 inserts into the Mo–F bond.", "about": "One reaction of two uncharged molecules in the gas. The first is a precursor for atomic layer or chemical vapour deposition, a fragment of one or the product of its earlier exchanges, and the other a co-reactant, etchant, by-product or radical that it may meet. Such reactions run where doses overlap, and are only analogues of those on a surface. The reaction was listed by rule, so the same pair may react faster in another way, and its molecules may never have been made. Each is taken as a monomer, though some, such as BH3 and many of Al's, dimerise. Formulas show which atoms are joined, and no multiple bonds.", "method": {"program": "PySCF 2.15.1, in Gaussian basis sets with density fitting. Elements beyond Kr have scalar-relativistic core potentials, and lighter ones no relativity.", "search": "The learned potential OrbMol-v2 searched each molecule's shapes, conformers and spins. It sought the path from random guesses with the bonds half made, and by drawing the free molecules together, and followed each saddle down on both sides. Isomers of one complex are taken to interconvert freely.", "structures": "The lowest few forms of each molecule and the lowest path's saddles were relaxed in ωB97X-D3(BJ), in def2-TZVP with def2-SVP on C and H. So were that path's intermediates, and the reactants' complex and the deepest one where the potential binds them by over 34 kJ/mol, in one whole spin. That functional also gave the harmonic vibrations (by finite differences), the dipoles, the Mayer bond orders and the Hirshfeld charges, whose free atoms are spherical, spin-restricted Hartree–Fock ones."}, "no_result": "No minimum was found in which Mo(SiF3)F5 stays as it's written. In ωB97X-D3(BJ) the lowest of its 2 starts relaxed to a form in which a new F–Si bond has formed. So no path was sought.", "run_times": ["search over shapes, conformers and spins, with the learned potential OrbMol-v2, 3 runs (3 to 10 atoms): 10 to 27 s each on 4 vCPUs (AMD EPYC).", "ωB97X-D3(BJ) relaxations and vibrations, and single points in four functionals, in PySCF (7 atoms): 222 s on 8 vCPUs (Intel Xeon).", "ωB97X-D3(BJ) relaxations and vibrations, and single points in four functionals, in PySCF (3 atoms): 40 s on 4 vCPUs (AMD EPYC).", "ωB97X-D3(BJ) relaxations and vibrations, and single points in four functionals, in PySCF (10 atoms): 513 s on 16 vCPUs (AMD EPYC)."]}